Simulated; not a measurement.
{"subject": "Segregation of Ta to the Σ5 (001) twist boundary of Mo (bcc)", "series": ["Guests at the Σ5 (001) twist boundary of Mo (bcc), in which the guest changes", "Ta at the grain boundaries of Mo (bcc), in which the boundary changes", "Ta at the Σ5 (001) twist boundary of bcc metals, in which the host changes"], "method": "Plane-wave PAW r²SCAN, at a cutoff of 450 eV, with no spin–orbit coupling, zero-point energy or entropy. The periodic cell has 164 sites and one guest for every 0.99 nm² of the boundary, 10.0 Å from its images. Its size is fixed, and its second boundary, whose atoms are held, is 13.1 Å away. The learned potential PET-MAD proposed forms at the boundary from 35 starts. r²SCAN relaxed 7 of those forms, mostly the likeliest to be lowest. The perfect crystal, in a cell of 128 sites, was searched likewise. The starts had the guest both on sites and in holes, and an atom that it replaces goes to the perfect crystal. The boundary has more symmetry than the whole cell, so some of the forms that were relaxed may be near copies. Only the lowest of any that match is listed. A guest beside a vacancy wasn't tried, and a large one may lie lower there. Relaxations ran to 0.015 eV/Å, looser than the program's default, on 4 k-points with a Gaussian smearing of 0.25 eV. Each energy is a single point on 22 k-points, at a smearing of 0.15 eV, with a search for lower electronic states, extrapolated to no smearing. In those the program solves a few k-points and interpolates to the rest, which isn't its default, and the search's trials take a coarser mesh. The other cells' meshes are about as dense. The other methods are such single points on r²SCAN's lowest structures, scaled to their own volume of Mo: PBEsol (300 eV, lengths × 0.9932) and RPBE (300 eV, lengths × 1.008). Neighbours are an element's atoms up to 1.25 times as far as its nearest. A segregation energy is a form's energy less that of the guest's lowest form in the perfect crystal, so a negative one means that the boundary binds it. Whether the guest would dissolve or precipitate isn't tested.", "known_errors": "In our tests on 14 cases in metals, twice the area moved the lowest segregation energy by 0.04 eV on average (6% of the mean size, and at most 0.20 eV), and the change in the work of separation by 0.05 eV on average (5% of the mean size, and at most 0.39 eV). Harder searches on other potentials found a form over 0.05 eV lower, in the bulk or at the boundary, in none of 40 random cases, and on the faces in 1 of 40.", "lab_check": "This sort missed its lab check, of segregation energies in metals. Differences between guests' enthalpies in one metal were off by 0.43 eV, or 139% of their measured size. The median of three of our higher-energy boundaries stood for a polycrystal. Ours is the lowest site's energy at 0 K, while a measurement is made hot, and averages over many sites.", "clean_boundary": {"method": "r²SCAN", "crystal": "bcc", "sigma": 5, "disorientation_deg": 36.87, "energy_J_m2": 2.285, "excess_volume_A": 0.18, "work_of_separation_J_m2": 4.71, "roomiest_hole_radius_A": 2.09, "roomiest_hole_radius_in_the_bulk_A": 1.76, "repeat_in_coincidence_cells": 1, "found_by": "A search of 1,030 trials on interatomic potentials, ranked by the learned PET-MAD, varied the grains' slide, the boundary's number of atoms and its repeat, at the crystal's composition. r²SCAN relaxed the lowest candidates, and this is the lowest of those that ended soundly, or the simplest that ties with it. Another form lies within 3% of its energy."}, "in_the_perfect_crystal": [{"form": "in place of Mo", "r²SCAN": {"site_without_the_guest": {"neighbours": "14 Mo at a mean 2.91 Å", "Voronoi_volume_A3": 15.6}, "guest_to_neighbours_A": {"Mo": [2.75, 2.75, 2.75, 2.75, 2.75, 2.75, 2.75, 2.75, 3.15, 3.15, 3.15, 3.15, 3.15, 3.15]}, "guest_Voronoi_volume_A3": 15.9, "largest_move_of_the_host_A": 0.02, "guest_Bader_charge_e": 0.61}}], "at_the_boundary": [{"form": "in place of Mo, on the plane (the roomiest site)", "r²SCAN": {"site_without_the_guest": {"neighbours": "12 Mo at a mean 2.93 Å", "Voronoi_volume_A3": 17.3}, "guest_to_neighbours_A": {"Mo": [2.71, 2.71, 2.86, 2.86, 2.91, 2.92, 2.94, 2.94, 3.02, 3.02, 3.24, 3.25]}, "guest_Voronoi_volume_A3": 17.8, "largest_move_of_the_host_A": 0.12, "guest_Bader_charge_e": 0.73, "segregation_energy_eV": -0.06}}, {"form": "in place of Mo, 1.7 Å from the plane", "r²SCAN": {"site_without_the_guest": {"neighbours": "9 Mo at a mean 2.83 Å", "Voronoi_volume_A3": 17.0}, "guest_to_neighbours_A": {"Mo": [2.64, 2.66, 2.7, 2.78, 2.88, 2.96, 3.0, 3.02, 3.15, 3.19, 3.2, 3.26, 3.29]}, "guest_Voronoi_volume_A3": 17.5, "largest_move_of_the_host_A": 0.12, "guest_Bader_charge_e": 0.66, "segregation_energy_eV": 0.11}}, {"form": "in place of Mo, 3.4 Å from the plane", "r²SCAN": {"site_without_the_guest": {"neighbours": "14 Mo at a mean 2.91 Å", "Voronoi_volume_A3": 15.8}, "guest_to_neighbours_A": {"Mo": [2.71, 2.72, 2.73, 2.75, 2.78, 2.79, 2.83, 2.91, 3.02, 3.09, 3.12, 3.16, 3.16, 3.19]}, "guest_Voronoi_volume_A3": 16.1, "largest_move_of_the_host_A": 0.1, "guest_Bader_charge_e": 0.62, "segregation_energy_eV": 0.11}}, {"form": "in place of Mo, 1.9 Å from the plane (the tightest site)", "r²SCAN": {"site_without_the_guest": {"neighbours": "13 Mo at a mean 2.87 Å", "Voronoi_volume_A3": 15.3}, "guest_to_neighbours_A": {"Mo": [2.71, 2.71, 2.72, 2.72, 2.73, 2.73, 2.78, 2.78, 3.09, 3.09, 3.12, 3.24, 3.24]}, "guest_Voronoi_volume_A3": 16.0, "largest_move_of_the_host_A": 0.25, "guest_Bader_charge_e": 0.55, "segregation_energy_eV": 0.34}}], "lowest_form": {"segregation_energy_eV": {"r²SCAN": -0.06, "PBEsol": -0.04, "RPBE": -0.05}, "agreement": "In r²SCAN the boundary binds the guest. In PBEsol and RPBE the value is within 0.05 eV of zero. They span 0.02 eV, or 33% of the largest."}, "cohesion": {"method": "The cell is parted at the weakest cut that was found for the clean boundary (others may be as weak) by 13 Å of vacuum, with a dipole correction, and relaxed. The change in the work of separation is the guest's energy on the faces less that in its lowest form at the boundary (Rice and Wang's measure), so a positive one strengthens it and a negative one embrittles it. This is ideal brittle parting, with no plasticity, and it matters only as far as the guest gathers there. r²SCAN relaxed 7 of the potential's forms on the faces.", "lab_check": "This sort passed its lab check, of the sign of a guest's effect on cohesion in metals. Most of those measurements are loose, and the size of the change is unchecked.", "doubts": ["Some of these results are doubtful; see the notes after them."], "with_the_guest_in_its_lowest_form_on_or_just_under_either_face": {"form": "in place of Mo, 1.3 Å beneath the outermost plane of a face, though open to the vacuum", "r²SCAN": {"site_without_the_guest": {"neighbours": "8 Mo at a mean 2.79 Å"}, "guest_to_neighbours_A": {"Mo": [2.63, 2.7, 2.72, 2.78, 2.78, 3.02, 3.03, 3.17, 3.17, 3.24]}, "largest_move_of_the_host_A": 0.49, "guest_Bader_charge_e": 0.53, "change_in_work_function_eV": 0.01, "segregation_energy_eV": 0.11}, "change_in_work_of_separation_eV_per_guest": {"r²SCAN": 0.18, "PBEsol": 0.12, "RPBE": 0.17}, "at_this_coverage": {"r²SCAN": {"J_m2": 0.03, "percent_of_the_clean_work": 0.6}}, "agreement": "The methods agree on the sign. In r²SCAN, PBEsol and RPBE it raises the work of separation of the boundary. They span 0.06 eV, or 33% of the largest."}, "with_the_guest_left_where_that_cut_finds_it": "the same form", "notes_on_the_results": {"doubts": ["The host's moves on the faces count from a stored cell, which moves by up to 0.5 Å with no guest."]}}, "structure": {"about": "The lowest form at the boundary, relaxed in r²SCAN, in Å, from the guest outwards. The boundary is normal to z.", "cell": [[9.964, 0.0, 0.0], [0.0, 9.964, 0.0], [-1.984, 1.984, 26.197]], "atoms": "Ta 0.00 0.00 0.00; Mo 1.61 -0.92 1.98; Mo -0.92 1.60 -1.99; Mo 0.55 2.00 1.96; Mo 2.01 0.54 -1.97; Mo -2.87 0.33 -0.41; Mo 0.34 -2.87 0.39; Mo -1.55 -1.79 1.74; Mo -1.78 -1.56 -1.75; Mo 2.81 1.02 0.38; Mo 1.02 2.82 -0.40; Mo -2.34 1.17 1.92; Mo 1.17 -2.34 -1.93; Mo -0.40 0.06 3.42; Mo 0.06 -0.41 -3.43; Mo -1.77 3.07 0.06; Mo 3.09 -1.79 -0.05; Mo 2.63 1.08 3.41; Mo 1.08 2.62 -3.41; Mo 0.55 -2.92 3.41; Mo -2.92 0.55 -3.41; Mo -3.98 -2.17 -0.39; Mo -2.17 -3.98 0.38; Mo -1.41 3.08 3.42; Mo 3.09 -1.41 -3.43; Mo -3.40 -0.92 3.40; Mo -0.92 -3.40 -3.42; Mo 3.44 3.22 1.73; Mo 3.23 3.43 -1.73; Mo -3.81 2.65 -1.93; Mo 2.65 -3.81 1.93; Mo 4.72 -0.08 1.72; Mo -0.09 4.73 -1.73; Mo -4.64 2.12 0.38; Mo 2.13 -4.65 -0.39; Mo 4.91 -0.27 -1.73; Mo -0.27 4.91 1.73; Mo 3.57 -1.90 3.42; Mo -1.90 3.57 -3.42; Mo 1.58 -0.92 5.01; Mo -0.92 1.58 -5.02; Mo 0.59 2.06 5.01; Mo 2.07 0.59 -5.01; Mo -1.41 -1.91 4.95; Mo -1.91 -1.42 -4.95; Mo 1.58 4.06 3.41; Mo 4.07 1.58 -3.42; Mo -3.39 4.06 1.93; Mo -2.40 1.07 4.99; Mo 4.06 -3.39 -1.94; Mo 1.08 -2.40 -4.99; Mo -2.37 -3.91 3.40; Mo -3.90 -2.37 -3.40; Mo -4.47 -3.02 1.92; Mo -3.02 -4.48 -1.92; Mo -4.43 2.06 3.39; Mo 2.06 -4.43 -3.40; Mo -0.41 0.07 6.56; Mo 0.08 -0.41 -6.57; Mo 4.58 0.07 4.95; Mo 0.08 4.58 -4.95; Mo 3.57 3.07 4.95; Mo 3.07 3.56 -4.95; Mo 2.58 -3.91 4.99; Mo -3.90 2.58 -5.00; Mo 4.96 -4.97 0.02; Mo -0.40 5.06 4.95; Mo 5.06 -0.40 -4.95; Mo 2.58 1.07 6.55; Mo 1.07 2.58 -6.56; Mo 0.58 -2.91 6.54; Mo -2.91 0.58 -6.55; Mo -4.39 -2.92 4.99; Mo -2.92 -4.39 -5.00; Mo -3.40 4.06 5.00; Mo 4.06 -3.40 -5.00; Mo -1.41 3.07 6.55; Mo 3.07 -1.41 -6.56; Mo -3.40 -0.92 6.54; Mo -0.92 -3.40 -6.55; Mo 4.58 5.03 3.41; Mo 5.04 4.57 -3.42; Mo 3.58 -1.92 6.55; Mo -1.91 3.57 -6.56; Mo 1.58 4.06 6.54; Mo 4.06 1.58 -6.55; Mo -2.40 -3.91 6.55; Mo -3.91 -2.41 -6.55; Mo -4.40 2.07 6.54; Mo 2.07 -4.40 -6.55; Mo 1.59 -0.92 8.16; Mo -0.92 1.59 -8.16; Mo 0.58 2.07 8.15; Mo -1.41 -1.92 8.10; Mo 2.07 0.57 -8.16; Mo -1.91 -1.41 -8.10; Mo -2.40 1.07 8.11; Mo 1.07 -2.41 -8.12; Mo 3.58 3.07 8.10; Mo 2.58 -3.91 8.11; Mo -3.91 2.58 -8.12; Mo 3.07 3.57 -8.10; Mo -0.41 5.06 8.10; Mo 5.07 -0.41 -8.11; Mo -0.37 0.08 9.70; Mo -4.40 -2.91 8.15; Mo 0.08 -0.38 -9.71; Mo -3.39 4.06 8.15; Mo -2.91 -4.41 -8.16; Mo 4.06 -3.39 -8.16; Mo -5.39 0.08 8.10; Mo 0.08 -5.39 -8.11; Mo -5.39 5.05 6.56; Mo 5.06 -5.39 -6.56; Mo 2.54 1.07 9.70; Mo 1.07 2.54 -9.70; Mo 0.58 -2.89 9.68; Mo -2.89 0.58 -9.69; Mo -1.41 3.07 9.69; Mo 3.07 -1.41 -9.69; Mo -3.40 -0.94 9.68; Mo -0.94 -3.40 -9.69; Mo 3.57 -1.92 9.69; Mo -1.91 3.57 -9.69; Mo 1.59 4.04 9.68; Mo 4.04 1.58 -9.69; Mo -2.44 -3.91 9.70; Mo -3.91 -2.44 -9.70; Mo -4.40 2.09 9.68; Mo 2.09 -4.40 -9.68; Mo -1.41 -1.92 11.15; Mo -1.91 -1.41 -11.16; Mo -2.47 0.97 11.17; Mo 0.97 -2.47 -11.18; Mo 1.73 -1.07 11.37; Mo -1.07 1.73 -11.37; Mo 0.43 2.22 11.37; Mo 2.22 0.43 -11.38; Mo 3.57 3.06 11.15; Mo 3.07 3.57 -11.16; Mo 2.51 -4.01 11.17; Mo -4.01 2.51 -11.18; Mo -5.35 5.06 9.70; Mo 5.07 -5.36 -9.71; Mo -0.35 5.16 11.17; Mo 5.17 -0.35 -11.18; Mo -5.33 0.18 11.17; Mo 0.18 -5.33 -11.18; Mo -3.25 3.91 11.37; Mo 3.91 -3.25 -11.37; Mo -4.55 -2.76 11.37; Mo -2.76 -4.55 -11.38; Mo -0.17 0.02 12.71; Mo 0.02 -0.17 -12.71; Mo 2.33 1.13 12.71; Mo 1.13 2.33 -12.71; Mo 0.16 -2.84 13.10; Mo -2.98 -1.00 13.10; Mo -2.65 -3.85 12.71; Mo -3.85 -2.65 -12.71; Mo 2.00 3.98 13.10; Mo -4.82 2.15 13.10; Mo -5.15 5.00 12.71; Mo 5.00 -5.15 -12.71"}, "run_times": ["relaxations with the learned potential PET-MAD, which propose the guest's sites, 3 runs (128 to 164 atoms): 128 to 289 s each on 16 vCPUs (AMD EPYC).", "r²SCAN relaxation, 4 runs (128 to 129 atoms): 153 to 1,022 s each on 8 vCPUs (AMD EPYC).", "r²SCAN single point, with a search for lower electronic states, in the DFT code, 9 runs (128 to 164 atoms): 340 to 3,805 s each on 16 vCPUs (AMD EPYC, Intel Xeon).", "r²SCAN single point, with a search for lower electronic states, in the DFT code, 2 runs (128 to 164 atoms): 33 to 82 s each on one H200.", "PBEsol stresses of the perfect crystal, for its lattice, in the DFT code (1 atoms): 5 s on 16 vCPUs (AMD EPYC).", "PBEsol single point, with a search for lower electronic states, in the DFT code, 3 runs (128 to 164 atoms): 24 to 29 s each on one H200.", "PBEsol single point, with a search for lower electronic states, in the DFT code, 2 runs (128 to 164 atoms): 144 to 666 s each on 16 vCPUs (AMD EPYC, Intel Xeon 6975P-C).", "RPBE stresses of the perfect crystal, for its lattice, in the DFT code (1 atoms): 4 s on 16 vCPUs (AMD EPYC).", "RPBE single point, with a search for lower electronic states, in the DFT code, 3 runs (128 to 164 atoms): 18 to 32 s each on one H200.", "RPBE single point, with a search for lower electronic states, in the DFT code, 2 runs (128 to 164 atoms): 100 to 438 s each on 16 vCPUs (AMD EPYC, AMD EPYC 9R45).", "r²SCAN relaxation, 22 runs (164 atoms): 342 to 2,694 s each on 16 vCPUs (AMD EPYC, AMD EPYC 9755, AMD EPYC 9R45, Intel Xeon, Intel Xeon 6975P-C).", "r²SCAN relaxation (164 atoms): 37 s on one H200.", "r²SCAN single point, with a search for lower electronic states, in the DFT code, in which at least one calculation stopped for want of memory, 2 runs: 159 to 193 s each on 16 vCPUs (AMD EPYC, Intel Xeon).", "r²SCAN single point, with a search for lower electronic states, in the DFT code, 2 runs (164 atoms): 2,172 to 4,108 s each on 32 vCPUs (Intel Xeon).", "PBEsol single point, with a search for lower electronic states, in the DFT code (164 atoms): 34 s on one H100.", "RPBE single point, with a search for lower electronic states, in the DFT code (164 atoms): 40 s on one H100."]}